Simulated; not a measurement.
{"title": "B dissolved in V, between its sites and at its vacancies", "series": ["B in elemental metals, at vacancies", "B in elemental metals, between the sites", "Light impurities in V, at vacancies", "Light impurities in V, between the sites"], "method": "Plane-wave PAW DFT in VASP 6.6.1, in a neutral periodic cell of the ideal crystal, of fixed size, with no spin–orbit coupling. The supercells have no spin, though PBEsol tested the guest's main structures for a moment. The learned potentials PET-OMat-S 1.0 and PET-MAD-S 1.6 proposed structures and shaped the optimiser's steps, and give none of the values. r²SCAN relaxed them with quicker settings: a coarse 2×2×2 k-mesh, a smearing of 0.2 eV, a cutoff of 400 eV, and softer PAW datasets, some with fewer semicore shells. Those also gave the guest's force constants, by central differences with the host held still. Its final energies are single points at 500 eV, with the recommended or harder datasets, on a 5×5×5 mesh in the coarse mesh's density (Harris's energy), extrapolated from a smearing of 0.1 eV to none. For those each structure was given any symmetry that it had within 0.1 Å, and stretched to those datasets' lattice, which was relaxed at 800 eV. r²SCAN+rVV10, PBEsol and RPBE gave single points at those structures on the coarse mesh, stretched to each one's own lattice (for r²SCAN+rVV10 only to first order, by the pressure), and take r²SCAN's correction for the mesh and its force constants. Each relaxed its own gases and elements.", "search": "Each potential relaxed the guest from starts all over the crystal and within 2.8 Å of each vacancy, and shook the lowest forms. r²SCAN screened the unlike low ones by single points, and relaxed the likeliest. A lower form can be missed, and the guest meets no other defect or guest. Twenty random cases were searched again, harder and from another seed but with the same potentials. They gave no lower interstitial, and one trap that was 0.04 eV lower. ", "definitions": "A solution energy is that of putting one guest atom in the crystal, in the lowest form found, and is positive where that costs energy. It's static unless it has the zero-point energies, of the guest and the gas alone. At a vacancy the guest may take the empty site or lie beside it, and the removed atom joins the host. A binding energy is that gained when an interstitial guest meets a vacancy that is already there. A solubility is the guests per host atom in equilibrium with 1 bar of each named gas, for an ideal gas and guests that don't meet. Above about −2 it only says how far the guest's activity must fall for the solution to be dilute, and any compound that the guest forms with the host would cap it. Values at a temperature count the guest's own harmonic vibrations and its equivalent places, but not the host's vibrations, expansion, melting or changes of phase, which can be worth a decade or two. A relaxation volume is the defect's swelling of the crystal at a fixed shape: the rise in the cell's pressure times its volume, over the bulk modulus for an even scaling of the perfect crystal. A free crystal's can differ much where the crystal is anisotropic or its atoms shift under pressure, and a small one even in sign. The strain energy is roughly what the even swelling would release, and hasn't been taken off.", "known_errors": "The main method was set against measurements of B, C, N or O in metals, few of which are the metals of chips: 4 heats of solution were off by 35% on average (0.32 eV, at worst 0.76, and 1 too high), and their changes between hosts by 29%, with the right sign in 3 of the 3 large ones; 3 heats of solution under −2 eV were off by 3% on average (0.18 eV, at worst 0.25, and 2 too high), and their changes between hosts by 15%, with the right sign in 2 of the 2 large ones; 3 solubilities were off by 1.6 decades on average (at worst 1.6, and 1 too high). That missed our marks for the heats of solution. Any other quantity here is unchecked. In tests, a still finer mesh moved solution and binding energies by up to 0.07 eV (6%) in eight cases, harder datasets at 600 eV by up to 0.04 eV (1%) in six, and a self-consistent density moved five solution energies by up to 0.03 eV (1%). Seventeen metals' vacancies were within 3% of a second program's. The fine mesh's own correction can be 0.6 eV (20 to 60%), so the other methods, which borrow it, aren't wholly independent. The cell's size wasn't tested. Relaxation volumes come from the coarse mesh, and were up to 12% off for five interstitials, and probably about 20% for copper's vacancy, though one doubtful test gave 50%.", "doubts": ["In tests with spin in another program, r²SCAN gave this crystal moments, alone or around a vacancy, which are probably an error of that functional. These runs leave them out."], "host": {"name": "V", "structure": "body-centred cubic", "space_group": "Im-3m (229)", "r²SCAN lattice constants, Å": [2.986, 2.986, 2.986], "r²SCAN bulk modulus, under a uniform stretch with no relaxation, GPa": 194, "supercell": "108 sites, about 13 Å or more from their images"}, "forms": {"as an interstitial": {"solution energy, eV": {"from α-rhombohedral B": {"static": {"r²SCAN": 0.03, "r²SCAN+rVV10": 0.05, "PBEsol": 0.2, "RPBE": 0.15}}, "from B₂H₆, leaving H₂": {"static": {"r²SCAN": 0.16, "r²SCAN+rVV10": 0.09, "PBEsol": 0.25, "RPBE": 0.29}, "with zero-point energies": {"r²SCAN": -0.17, "r²SCAN+rVV10": -0.24, "PBEsol": -0.07, "RPBE": -0.03}}}, "agreement": "r²SCAN, r²SCAN+rVV10, PBEsol and RPBE put the static solution energy from α-rhombohedral B from 0.03 to 0.20 eV.", "log₁₀ of the solubility in this form": {"under B₂H₆ and H₂": {"100 °C": {"r²SCAN": 6.1, "r²SCAN+rVV10": 7.0, "PBEsol": 4.7, "RPBE": 4.1}, "400 °C": {"r²SCAN": 5.9, "r²SCAN+rVV10": 6.4, "PBEsol": 5.1, "RPBE": 4.8}, "800 °C": {"r²SCAN": 5.9, "r²SCAN+rVV10": 6.2, "PBEsol": 5.3, "RPBE": 5.2}}}, "r²SCAN's lowest form": {"form": "The guest lies 1.49 Å from the nearest site, which is one of V.", "guest's nearest atoms' distances, Å": {"V": [2.0, 2.0, 2.11, 2.11, 2.11, 2.11]}, "guest's Bader charge, e": -1.62, "guest's Bader volume, Å³": 11.4, "quanta of the guest's vibrations, meV": [69, 69, 92], "relaxation volume, Å³": 8.9, "strain energy of the fixed cell, eV": 0.03, "atoms around the guest (x y z from it, Å)": "V -2.00 0.00 0.00; V 2.00 0.00 0.00; V 0.00 -1.49 -1.49; V 0.00 1.49 -1.49; V 0.00 -1.49 1.49; V 0.00 1.49 1.49; V 1.51 0.00 -2.96; V 1.51 -2.96 0.00; V -1.51 2.96 0.00; V -1.51 0.00 2.96; V 1.51 2.96 0.00; V 1.51 0.00 2.96; V -1.51 0.00 -2.96; V -1.51 -2.96 0.00"}}, "at a vacancy": {"lone vacancy's formation energy, eV": {"r²SCAN": 2.6, "r²SCAN+rVV10": 2.69, "PBEsol": 2.57, "RPBE": 2.38}, "solution energy, with the making of the vacancy, eV": {"from α-rhombohedral B": {"static": {"r²SCAN": 0.32, "r²SCAN+rVV10": 0.3, "PBEsol": 0.26, "RPBE": 0.46}}, "from B₂H₆, leaving H₂": {"static": {"r²SCAN": 0.45, "r²SCAN+rVV10": 0.33, "PBEsol": 0.32, "RPBE": 0.6}, "with zero-point energies": {"r²SCAN": 0.06, "r²SCAN+rVV10": -0.06, "PBEsol": -0.07, "RPBE": 0.22}}}, "binding energy, eV": {"static": {"r²SCAN": 2.31, "r²SCAN+rVV10": 2.45, "PBEsol": 2.51, "RPBE": 2.07}, "with zero-point energies": {"r²SCAN": 2.38, "r²SCAN+rVV10": 2.51, "PBEsol": 2.57, "RPBE": 2.13}}, "agreement": "r²SCAN, r²SCAN+rVV10, PBEsol and RPBE put the static binding energy from 2.07 to 2.51 eV, a spread of 19% of r²SCAN's value.", "log₁₀ of the vacancies per host atom that would trap half of the guests": {"100 °C": {"r²SCAN": -32.1, "r²SCAN+rVV10": -33.9, "PBEsol": -34.7, "RPBE": -28.7}, "400 °C": {"r²SCAN": -18.0, "r²SCAN+rVV10": -19.0, "PBEsol": -19.4, "RPBE": -16.1}, "800 °C": {"r²SCAN": -11.5, "r²SCAN+rVV10": -12.1, "PBEsol": -12.4, "RPBE": -10.3}}, "log₁₀ of the solubility in this form, with vacancies in equilibrium": {"under B₂H₆ and H₂": {"100 °C": {"r²SCAN": 3.0, "r²SCAN+rVV10": 4.5, "PBEsol": 4.6, "RPBE": 0.8}, "400 °C": {"r²SCAN": 4.3, "r²SCAN+rVV10": 5.2, "PBEsol": 5.2, "RPBE": 3.1}, "800 °C": {"r²SCAN": 5.1, "r²SCAN+rVV10": 5.7, "PBEsol": 5.6, "RPBE": 4.3}}}, "in r²SCAN": {"form": "The guest is on a site of V, 0.0 Å from its centre.", "guest's nearest atoms' distances, Å": {"V": [2.51, 2.51, 2.51, 2.51, 2.51, 2.51, 2.51, 2.51, 2.97, 2.97, 2.97, 2.97, 2.97, 2.97]}, "guest's Bader charge, e": -1.43, "guest's Bader volume, Å³": 14.2, "quanta of the guest's vibrations, meV": [34, 34, 34], "relaxation volume, Å³": -8.0, "strain energy of the fixed cell, eV": 0.03, "atoms around the guest (x y z from it, Å)": "V 1.45 1.45 -1.45; V 1.45 -1.45 1.45; V -1.45 1.45 1.45; V 1.45 1.45 1.45; V -1.45 -1.45 -1.45; V 1.45 -1.45 -1.45; V -1.45 1.45 -1.45; V -1.45 -1.45 1.45; V 2.97 0.00 0.00; V 0.00 2.97 0.00; V 0.00 0.00 2.97; V 0.00 0.00 -2.97; V 0.00 -2.97 0.00; V -2.97 0.00 0.00"}}}, "run_times": ["a perfect crystal, relaxed in r²SCAN in VASP, 4 runs (1 to 12 atoms): 53 to 417 s each on 32 vCPUs (AMD EPYC, Intel Xeon).", "a perfect crystal, relaxed in PBEsol in VASP, 3 runs (1 to 12 atoms): 34 to 209 s each on 32 vCPUs (AMD EPYC, Intel Xeon).", "a perfect crystal, relaxed in RPBE in VASP, 3 runs (1 to 12 atoms): 36 to 324 s each on 32 vCPUs (AMD EPYC, Intel Xeon).", "a perfect crystal, relaxed in r²SCAN+rVV10 in VASP, 3 runs (1 to 12 atoms): 78 to 400 s each on 32 vCPUs (AMD EPYC, Intel Xeon).", "a reference gas, relaxed in r²SCAN in VASP, with its vibrations, 2 runs (2 to 8 atoms): 197 to 926 s each on 16 vCPUs (AMD EPYC).", "a reference gas, relaxed in PBEsol in VASP, with its vibrations, 2 runs (2 to 8 atoms): 195 to 347 s each on 16 vCPUs (AMD EPYC).", "a reference gas, relaxed in RPBE in VASP, with its vibrations, 2 runs (2 to 8 atoms): 90 to 338 s each on 16 vCPUs (AMD EPYC).", "a reference gas, relaxed in r²SCAN+rVV10 in VASP, with its vibrations, 2 runs (2 to 8 atoms): 550 to 2,376 s each on 16 vCPUs (AMD EPYC).", "single points in r²SCAN and r²SCAN+rVV10 in VASP, with Bader charges by critic2, and r²SCAN's levels on the fine mesh, 6 runs (107 to 109 atoms): 4,147 to 8,875 s each on 32 vCPUs (AMD EPYC, Intel Xeon).", "a PBEsol single point in VASP, on the coarse mesh, 6 runs (107 to 109 atoms): 1,261 to 1,677 s each on 16 vCPUs (AMD EPYC, Intel Xeon).", "a RPBE single point in VASP, on the coarse mesh, 6 runs (107 to 109 atoms): 1,158 to 2,394 s each on 16 vCPUs (AMD EPYC, Intel Xeon).", "a search for forms and paths with the learned potential PET-OMat-S 1.0, which only proposes structures (109 atoms): 315 s on 8 vCPUs (Intel Xeon).", "a search for forms and paths with the learned potential PET-MAD-S 1.6, which only proposes structures (109 atoms): 487 s on 8 vCPUs (AMD EPYC).", "the choice of the next runs, with any further paths from the learned potential PET-OMat-S 1.0, 3 runs: 1 to 3 s each on 4 vCPUs (AMD EPYC).", "a r²SCAN single point in VASP, to screen a proposed structure, 6 runs (108 to 109 atoms): 1,060 to 2,578 s each on 16 vCPUs (AMD EPYC, Intel Xeon).", "a r²SCAN relaxation in VASP, with the guest's force constants, 2 runs (108 to 109 atoms): 4,789 to 6,324 s each on 32 vCPUs (AMD EPYC).", "a r²SCAN search for a saddle in VASP, with the guest's force constants and a descent to its ends, 2 runs (109 atoms): 5,293 to 6,376 s each on 32 vCPUs (AMD EPYC).", "PBEsol single points in VASP, with and without spin, 3 runs (108 to 109 atoms): 3,401 to 3,699 s each on 16 vCPUs (AMD EPYC).", "a search for single sites' forms with the learned potential PET-MAD-S 1.6, which only proposes structures (107 atoms): 223 s on 4 vCPUs (AMD EPYC).", "a search for single sites' forms with the learned potential PET-OMat-S 1.0, which only proposes structures (107 atoms): 141 s on 4 vCPUs (AMD EPYC).", "a r²SCAN relaxation in VASP (107 atoms): 2,566 s on 32 vCPUs (AMD EPYC).", "a search for the guest's forms at a vacancy with the learned potential PET-OMat-S 1.0, which only proposes structures (108 atoms): 143 s on 8 vCPUs (Intel Xeon).", "a search for the guest's forms at a vacancy with the learned potential PET-MAD-S 1.6, which only proposes structures (108 atoms): 180 s on 8 vCPUs (AMD EPYC)."]}